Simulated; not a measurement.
{"material": "P6₃/mmc Sc₂O₂S(0001) on C2/c Li₃TaO₄(001)", "family": "junctions of semiconductors and insulators", "design": {"substrate": "Li3TaO4", "film": "Sc2O2S", "fit": 1}, "method": "One abrupt interface between two stoichiometric slabs in vacuum, at 0 K, with the film strained to the substrate. Indices are on the axes of each space group's standard setting. Each crystal was relaxed beforehand in r²SCAN+rVV10 in VASP. The learned potential PET-MAD ranked its faces and endings, and with D3 chose the arrangement, and but for magnetic metals and some other magnets set the film's thinning and inner displacements and each slab's far face, which DFT holds as they are. r²SCAN+rVV10 in our DFT code (PAW, 480 eV, dipole correction) relaxed up to 6 Å on each side of the interface, and the same atoms of each slab alone, for up to three pairs of endings. The values are those of the pair with the highest work of separation less the cost of its two cuts, which is the potential's less what the bare slabs gain in DFT. Band edges are those of the unstrained bulk crystals in HSE06, plus any spin–orbit shift from r²SCAN in VASP, lined up by the atoms' potentials in each slab's middle, and followed to the interface along any field there.", "check_against_measurements": {"summary": "The valence offsets were compared with published measurements on 103 pairs, whatever face was measured, and the conduction offsets on 40, many of them derived from measured gaps. They were 0.91 and 0.93 eV off (root mean square). Half of the valence offsets were within 0.38 eV, but 19 missed by over 1 eV, and the worst by 3.9 eV. Sorted afterwards, those with a face that is said to be made neutral by a partly filled plane, or with a warning of a field, did no better than predicting no change, and those with a gap of over 6 eV were about 1.2 eV off. The work and the dipole are unchecked. About a fifth of the library was added after this comparison: most of its magnets, ordered alloys and semimetals, every crystal of over 24 atoms, and those with Pr, Nd or a noble gas.", "properties": {"valence offset": {"bar": "missed, with a mean error in a change of 0.92 eV, against a bar of 0.35 and 1.76 for predicting no change", "least_change_taken_as_resolved": "0.95 eV"}, "conduction offset": {"bar": "missed, with a mean error in a change of 0.70 eV, against a bar of 0.35 and 1.42 for predicting no change", "least_change_taken_as_resolved": "0.95 eV"}}}, "warnings": ["Only those faces of Li₃TaO₄ that have small cells were tried, so it may have one of lower energy.", "Nothing tests how far the two crystals would react in time, or whether this interface could be grown. Other faces, endings or oxygen contents can give very different values."], "substrate": {"formula": "Li3TaO4", "space_group": "C2/c", "lattice_lengths_A": [8.431, 8.459, 9.246], "face": "(001)", "cells_in_the_ending": 1, "outer_planes_before_relaxing": "Li₃TaO₄, Li₃TaO₄ at 2.2 Å", "on_the_relaxed_bare_face": "each element's outermost atom lies at a depth of 0.0 Å for O, 0.2 Å for Li and 0.6 Å for Ta", "hse06_gap_eV": 6.16, "r2scan_rvv10_gap_without_spin_orbit_coupling_eV": 5.12, "spin_orbit_coupling_included": true, "bare_ionisation_energy_eV": 7.77, "bare_electron_affinity_eV": 1.62}, "film": {"formula": "Sc2O2S", "space_group": "P6_3/mmc", "lattice_lengths_A": [3.527, 3.527, 12.538], "face": "(0001)", "cells_in_the_ending": 1, "outer_planes_before_relaxing": "O, Sc at 0.5 Å, S at 2.3 Å", "on_the_relaxed_bare_face": "each element's outermost atom lies at a depth of 0.0 Å for O, 0.6 Å for Sc and 2.4 Å for S", "note": "The lattice lengths are the unstrained crystal's, and the bare levels the strained film's.", "hse06_gap_eV": 3.24, "r2scan_rvv10_gap_without_spin_orbit_coupling_eV": 2.39, "spin_orbit_coupling_included": false, "bare_ionisation_energy_eV": 5.95, "bare_electron_affinity_eV": 2.71}, "fit": "10 cells of Sc₂O₂S(0001) on 3 of Li₃TaO₄(001), with [1-100] along [1-10], in 107.0 Å² and 390 atoms; the film is strained by +1.6% and −2.3% in the plane and +0.4% along its normal", "values": {"valence_offset_eV": 1.83, "conduction_offset_eV": -1.09, "work_of_separation_J_per_m2": 1.13, "shortest_distance_across_A": 1.98, "interface_dipole_eV": 0.01, "alignment": "straddling (type I), with the lower conduction edge in Sc₂O₂S and the higher valence edge in Sc₂O₂S"}, "standard_errors": {"valence_offset_eV": 0.01, "conduction_offset_eV": 0.01, "interface_dipole_eV": 0.04}, "definitions": {"valence_offset_eV": "The film's valence edge less the substrate's.", "conduction_offset_eV": "The film's conduction edge less the substrate's.", "work_of_separation_J_per_m2": "The energy to part the interface into two relaxed slabs, with the film still strained.", "shortest_distance_across_A": "The shortest distance between an atom of the substrate and one of the film.", "interface_dipole_eV": "How far joining raises the film's levels against the substrate's, from where a common vacuum level puts them.", "standard_errors": "Rough allowances for tied endings, a field in a slab, charge in r²SCAN's bands or a semimetal's gap on the k-mesh. They aren't statistical, and leave out the method's own error."}, "search": ["the learned potential PET-MAD, with D3's dispersion, relaxed 32 placings of 2 pairs of endings, and has a work of separation of 1.32 J/m² for this one", "Li₃TaO₄ ends, before relaxing and in one cell of its face, in Li₃TaO₄, Li₃TaO₄ at 2.2 Å", "Sc₂O₂S ends, before relaxing and in one cell of its face, in O, Sc at 0.5 Å, S at 2.3 Å"], "other_endings": ["in the same DFT with Li₃TaO₄ ending in Li₃TaO₄, Li₃TaO₄ at 2.1 Å, which ranks 0.01 J/m² behind: valence offset +1.81 eV, conduction offset −1.11 eV, dipole +0.10 eV and work of separation 1.12 J/m², with a bare ionisation energy of 7.67 eV for Li₃TaO₄ and O–Li nearest across (its joined cell's furthest atom, of Li, moved 0.99 Å)", "another pair of endings ties with the first, in this ranking or in the potential's alone, so its values could have come first"], "bonding": "shortest distance across 1.98 Å (O–Li, the film's atom first); contacts within 1.17 times their covalent radii and 0.7 Å of both atoms' shortest: O–Li 5.6 per nm² at 1.98–2.12 Å, O–Ta 2.8 per nm² at 2.08–2.36 Å, Sc–O 4.7 per nm² at 2.13–2.69 Å, Sc–Li 2.8 per nm² at 3.15–3.43 Å", "structure": {"cell_A": [[5.971, 0.0, 0.0], [-0.059, 17.914, 0.0], [0.0, 0.0, 51.84]], "symbols": "Li O O Li Ta O Li O O Li O Ta Li O O Li Li O O Li Ta O Li O O Li O Ta Li O O Li Li O O Li Ta O Li O O Li O Ta Li O O Li Li O O Li Ta O Li O O Li O Ta Li O O Li Li O O Li Ta O Li O O Li O Ta Li O O Li Li O O Li Ta O Li O O Li O Ta Li O O Li Li O O Li Ta O Li O O Li O Ta Li O O Li Li O O Li Ta O Li O O Li O Ta Li O O Li Li O O Li Ta O Li O O Li O Ta Li O O Li Li O O Li Ta O Li O O Li O Ta Li O O Li Li O O Li Ta O Li O O Li O Ta Li O O Li Li O O Li Ta O Li O O Li O Ta Li O O Li Li O O Li Ta O Li O O Li O Ta Li O O Li Li O O Li Ta O Li O O Li O Ta Li O O Li Li O O Li Ta O Li O O Li O Ta Li O O Li O Sc S Sc O O Sc S Sc O O Sc S Sc O O Sc S Sc O O Sc S Sc O O Sc S Sc O O Sc S Sc O O Sc S Sc O O Sc S Sc O O Sc S Sc O O Sc S Sc O O Sc S Sc O O Sc S Sc O O Sc S Sc O O Sc S Sc O O Sc S Sc O O Sc S Sc O O Sc S Sc O O Sc S Sc O O Sc S Sc O O Sc S Sc O O Sc S Sc O O Sc S Sc O O Sc S Sc O O Sc S Sc O O Sc S Sc O O Sc S Sc O O Sc S Sc O O Sc S Sc O O Sc S Sc O", "substrate_atoms": 240, "positions_from_the_learned_potential_A": [[0.89, 2.08, 6.92], [2.51, 0.97, 6.76], [5.02, 3.64, 6.72], [0.33, 5.12, 7.0], [3.94, 2.14, 7.19], [5.27, 0.81, 7.13], [3.65, 5.22, 6.97], [2.32, 3.66, 7.2], [3.72, 2.32, 9.07], [2.14, 0.74, 9.04], [0.76, 5.15, 9.06], [2.02, 3.76, 9.1], [5.52, 0.72, 9.14], [0.84, 2.29, 9.2], [3.63, 5.14, 9.23], [5.2, 3.75, 9.29], [3.7, 2.26, 11.14], [2.34, 3.82, 11.1], [5.17, 0.67, 11.14], [0.76, 2.0, 11.19], [3.71, 5.43, 11.2], [2.32, 0.7, 11.26], [0.73, 5.32, 11.3], [5.14, 3.83, 11.29], [3.8, 5.13, 13.16], [2.24, 3.65, 13.17], [0.67, 2.3, 13.2], [5.22, 3.53, 13.25], [2.23, 1.01, 13.26], [3.79, 2.3, 13.31], [0.64, 5.15, 13.35], [5.23, 0.73, 13.35], [3.73, 5.22, 15.21], [5.3, 3.83, 15.22], [2.18, 0.68, 15.26], [3.47, 2.25, 15.31], [0.94, 5.23, 15.31], [2.18, 3.81, 15.36], [0.83, 2.24, 15.39], [5.33, 0.67, 15.4], [0.63, 5.31, 17.27], [5.13, 3.74, 17.28], [3.78, 2.17, 17.32], [5.02, 0.75, 17.36], [2.48, 3.73, 17.37], [3.77, 5.29, 17.42], [0.66, 2.15, 17.46], [2.22, 0.76, 17.47], [0.72, 5.24, 19.33], [5.32, 0.83, 19.33], [2.16, 3.68, 19.37], [3.73, 4.97, 19.42], [0.74, 2.44, 19.43], [5.29, 3.68, 19.48], [3.72, 2.33, 19.51], [2.16, 0.85, 19.52], [0.81, 2.15, 21.39], [5.22, 0.65, 21.38], [3.64, 5.25, 21.42], [2.25, 0.58, 21.51], [5.18, 3.89, 21.51], [0.8, 5.27, 21.53], [3.65, 2.13, 21.67], [2.29, 3.72, 21.58], [0.78, 2.36, 23.4], [2.23, 0.91, 23.47], [5.16, 3.57, 23.55], [0.44, 5.29, 23.51], [3.91, 2.15, 23.72], [5.1, 0.7, 23.85], [3.9, 5.19, 23.44], [2.34, 3.74, 23.73], [3.55, 2.35, 25.6], [1.99, 1.21, 26.01], [0.89, 5.47, 25.37], [2.15, 4.17, 25.61], [5.18, 17.8, 25.94], [0.94, 2.85, 26.25], [3.79, 5.11, 26.05], [5.12, 3.59, 25.96], [0.87, 8.05, 6.92], [2.49, 6.94, 6.76], [5.0, 9.61, 6.72], [0.31, 11.09, 7.0], [3.92, 8.11, 7.19], [5.25, 6.78, 7.13], [3.63, 11.19, 6.97], [2.3, 9.63, 7.2], [3.7, 8.29, 9.07], [2.13, 6.71, 9.04], [0.74, 11.12, 9.06], [2.0, 9.74, 9.1], [5.5, 6.69, 9.14], [0.82, 8.26, 9.2], [3.61, 11.11, 9.23], [5.18, 9.72, 9.29], [3.68, 8.23, 11.14], [2.32, 9.79, 11.1], [5.15, 6.65, 11.14], [0.74, 7.97, 11.19], [3.69, 11.4, 11.2], [2.3, 6.67, 11.26], [0.71, 11.29, 11.3], [5.12, 9.8, 11.29], [3.78, 11.1, 13.16], [2.22, 9.62, 13.17], [0.65, 8.27, 13.2], [5.2, 9.5, 13.25], [2.21, 6.98, 13.26], [3.77, 8.27, 13.31], [0.62, 11.12, 13.35], [5.21, 6.71, 13.35], [3.71, 11.19, 15.21], [5.28, 9.8, 15.22], [2.16, 6.66, 15.26], [3.45, 8.22, 15.31], [0.92, 11.2, 15.31], [2.16, 9.78, 15.36], [0.81, 8.21, 15.39], [5.31, 6.64, 15.4], [0.61, 11.28, 17.27], [5.11, 9.71, 17.28], [3.76, 8.14, 17.32], [5.0, 6.72, 17.36], [2.46, 9.7, 17.37], [3.75, 11.26, 17.42], [0.64, 8.12, 17.46], [2.2, 6.73, 17.47], [0.7, 11.21, 19.33], [5.3, 6.8, 19.33], [2.14, 9.65, 19.37], [3.71, 10.94, 19.42], [0.72, 8.42, 19.43], [5.27, 9.65, 19.48], [3.7, 8.3, 19.51], [2.14, 6.82, 19.52], [0.8, 8.1, 21.37], [5.21, 6.62, 21.39], [3.61, 11.26, 21.42], [2.21, 6.51, 21.47], [5.18, 9.97, 21.47], [0.77, 11.26, 21.51], [3.6, 8.12, 21.53], [2.21, 9.67, 21.56], [0.74, 8.25, 23.5], [2.32, 6.81, 23.4], [5.14, 9.65, 23.43], [0.51, 11.18, 23.52], [3.93, 8.21, 23.49], [5.12, 6.76, 23.51], [3.73, 11.11, 23.59], [2.3, 9.59, 23.59], [3.65, 8.23, 25.45], [2.05, 6.96, 25.29], [0.77, 11.07, 25.63], [2.12, 9.74, 25.59], [5.33, 6.83, 25.7], [0.77, 8.32, 25.53], [3.57, 11.03, 25.59], [5.22, 9.74, 25.62], [0.85, 14.02, 6.92], [2.47, 12.91, 6.76], [4.98, 15.58, 6.72], [0.29, 17.06, 7.0], [3.9, 14.08, 7.19], [5.23, 12.75, 7.13], [3.61, 17.16, 6.97], [2.28, 15.6, 7.2], [3.68, 14.26, 9.07], [2.11, 12.69, 9.04], [0.72, 17.09, 9.06], [1.98, 15.71, 9.1], [5.48, 12.66, 9.14], [0.8, 14.23, 9.2], [3.59, 17.08, 9.23], [5.16, 15.7, 9.29], [3.66, 14.2, 11.14], [2.3, 15.76, 11.1], [5.13, 12.62, 11.14], [0.72, 13.94, 11.19], [3.67, 17.37, 11.2], [2.28, 12.64, 11.26], [0.69, 17.26, 11.3], [5.1, 15.78, 11.29], [3.76, 17.07, 13.16], [2.2, 15.59, 13.17], [0.63, 14.24, 13.2], [5.18, 15.47, 13.25], [2.19, 12.95, 13.26], [3.75, 14.24, 13.31], [0.6, 17.09, 13.35], [5.19, 12.68, 13.35], [3.69, 17.16, 15.21], [5.26, 15.77, 15.22], [2.14, 12.63, 15.26], [3.43, 14.19, 15.31], [0.9, 17.17, 15.31], [2.14, 15.75, 15.36], [0.79, 14.18, 15.39], [5.29, 12.61, 15.4], [0.59, 17.25, 17.27], [5.09, 15.68, 17.28], [3.74, 14.11, 17.32], [4.98, 12.69, 17.36], [2.44, 15.67, 17.37], [3.73, 17.23, 17.42], [0.62, 14.09, 17.46], [2.18, 12.7, 17.47], [0.68, 17.18, 19.33], [5.28, 12.77, 19.33], [2.12, 15.62, 19.37], [3.69, 16.91, 19.42], [0.7, 14.39, 19.43], [5.25, 15.62, 19.48], [3.68, 14.27, 19.51], [2.12, 12.79, 19.52], [0.76, 14.11, 21.38], [5.19, 12.58, 21.4], [3.6, 17.23, 21.47], [2.19, 12.48, 21.47], [5.23, 15.86, 21.54], [0.77, 17.25, 21.6], [3.56, 14.11, 21.59], [2.22, 15.67, 21.55], [0.71, 14.19, 23.44], [2.2, 12.8, 23.41], [5.13, 15.51, 23.54], [0.64, 17.29, 23.71], [3.87, 14.1, 23.58], [5.13, 12.71, 23.59], [3.88, 17.02, 23.48], [2.31, 15.66, 23.82], [3.52, 13.97, 25.46], [2.14, 12.58, 25.8], [1.1, 17.29, 25.82], [2.18, 15.74, 25.77], [5.09, 12.17, 25.5], [0.94, 14.31, 26.14], [3.93, 16.37, 26.28], [5.08, 14.83, 26.09], [5.01, 6.94, 45.12], [4.02, 8.73, 44.54], [3.03, 6.94, 42.75], [4.02, 8.73, 40.96], [5.0, 6.94, 40.44], [4.05, 8.73, 38.81], [5.03, 6.94, 38.28], [3.05, 6.94, 36.48], [5.03, 6.94, 34.69], [4.05, 8.73, 34.16], [4.99, 6.95, 32.5], [4.03, 8.74, 32.01], [2.99, 6.96, 30.06], [4.09, 8.82, 28.4], [5.04, 6.97, 27.78], [5.0, 10.53, 45.12], [4.01, 12.32, 44.54], [3.01, 10.52, 42.75], [4.01, 12.32, 40.96], [4.99, 10.53, 40.44], [4.04, 12.32, 38.81], [5.02, 10.53, 38.28], [3.04, 10.52, 36.48], [5.02, 10.53, 34.69], [4.04, 12.32, 34.16], [5.0, 10.52, 32.52], [4.01, 12.33, 32.02], [3.03, 10.53, 30.25], [3.97, 12.35, 28.52], [5.04, 10.55, 27.9], [2.02, 8.74, 45.12], [1.03, 10.52, 44.54], [0.03, 8.73, 42.75], [1.03, 10.52, 40.96], [2.01, 8.73, 40.44], [1.06, 10.52, 38.81], [2.04, 8.73, 38.28], [0.06, 8.73, 36.48], [2.04, 8.73, 34.69], [1.06, 10.52, 34.16], [2.02, 8.72, 32.51], [1.04, 10.53, 32.02], [0.08, 8.72, 30.15], [1.02, 10.68, 28.48], [2.24, 9.28, 27.6], [4.99, 14.11, 45.12], [4.0, 15.9, 44.54], [3.0, 14.11, 42.75], [4.0, 15.9, 40.96], [4.98, 14.11, 40.44], [4.03, 15.9, 38.81], [5.01, 14.11, 38.28], [3.03, 14.11, 36.48], [5.01, 14.11, 34.69], [4.03, 15.9, 34.16], [4.99, 14.11, 32.53], [4.0, 15.89, 32.01], [2.99, 14.12, 30.24], [4.05, 16.03, 28.39], [4.91, 14.1, 27.91], [2.01, 12.32, 45.12], [1.02, 14.11, 44.54], [0.02, 12.32, 42.75], [1.02, 14.11, 40.96], [2.0, 12.32, 40.44], [1.05, 14.11, 38.81], [2.03, 12.32, 38.28], [0.05, 12.31, 36.48], [2.03, 12.32, 34.69], [1.05, 14.11, 34.16], [2.0, 12.31, 32.54], [1.03, 14.11, 32.01], [0.02, 12.34, 30.24], [0.97, 14.09, 28.32], [2.04, 12.37, 27.89], [4.98, 17.69, 45.12], [4.05, 1.57, 44.54], [2.99, 17.69, 42.75], [4.05, 1.57, 40.96], [4.96, 17.69, 40.44], [4.08, 1.57, 38.81], [5.0, 17.69, 38.28], [3.02, 17.69, 36.48], [5.0, 17.69, 34.69], [4.08, 1.57, 34.16], [4.97, 17.69, 32.54], [4.05, 1.57, 32.03], [3.02, 17.66, 30.26], [4.04, 1.6, 28.57], [5.14, 0.0, 27.93], [2.0, 15.9, 45.12], [1.01, 17.69, 44.54], [0.01, 15.9, 42.75], [1.01, 17.69, 40.96], [1.98, 15.9, 40.44], [1.04, 17.69, 38.81], [2.02, 15.9, 38.28], [0.04, 15.9, 36.48], [2.02, 15.9, 34.69], [1.04, 17.69, 34.16], [1.98, 15.9, 32.54], [1.01, 17.69, 32.03], [0.01, 15.9, 30.2], [1.03, 17.66, 28.49], [2.02, 15.86, 27.92], [5.02, 3.36, 45.12], [4.03, 5.15, 44.54], [3.04, 3.36, 42.75], [4.03, 5.15, 40.96], [5.01, 3.36, 40.44], [4.07, 5.15, 38.81], [5.04, 3.36, 38.28], [3.06, 3.36, 36.48], [5.04, 3.36, 34.69], [4.07, 5.15, 34.16], [5.01, 3.38, 32.53], [4.03, 5.14, 31.99], [3.0, 3.37, 30.23], [3.97, 5.15, 28.18], [4.93, 3.35, 27.94], [2.04, 1.57, 45.12], [1.05, 3.36, 44.54], [0.06, 1.57, 42.75], [1.06, 3.36, 40.96], [2.03, 1.57, 40.44], [1.09, 3.36, 38.81], [2.06, 1.57, 38.28], [0.08, 1.57, 36.48], [2.06, 1.57, 34.69], [1.09, 3.36, 34.16], [2.04, 1.57, 32.54], [1.06, 3.35, 32.01], [0.07, 1.57, 30.28], [0.97, 3.15, 28.36], [2.12, 1.38, 27.96], [2.03, 5.15, 45.12], [1.04, 6.94, 44.54], [0.05, 5.15, 42.75], [1.04, 6.94, 40.96], [2.02, 5.15, 40.44], [1.07, 6.94, 38.81], [2.05, 5.15, 38.28], [0.07, 5.15, 36.48], [2.05, 5.15, 34.69], [1.07, 6.94, 34.16], [2.02, 5.18, 32.51], [1.04, 6.94, 32.0], [-0.0, 5.13, 30.18], [0.9, 6.72, 28.5], [1.9, 4.95, 27.8]], "relaxed_positions_A": [[0.89, 2.08, 6.92], [2.51, 0.97, 6.76], [5.02, 3.64, 6.72], [0.33, 5.12, 7.0], [3.94, 2.14, 7.19], [5.27, 0.81, 7.13], [3.65, 5.22, 6.97], [2.32, 3.66, 7.2], [3.72, 2.32, 9.07], [2.14, 0.74, 9.04], [0.76, 5.15, 9.06], [2.02, 3.76, 9.1], [5.52, 0.72, 9.14], [0.84, 2.29, 9.2], [3.63, 5.14, 9.23], [5.2, 3.75, 9.29], [3.7, 2.26, 11.14], [2.34, 3.82, 11.1], [5.17, 0.67, 11.14], [0.76, 2.0, 11.19], [3.71, 5.43, 11.2], [2.32, 0.7, 11.26], [0.73, 5.32, 11.3], [5.14, 3.83, 11.29], [3.8, 5.13, 13.16], [2.24, 3.65, 13.17], [0.67, 2.3, 13.2], [5.22, 3.53, 13.25], [2.23, 1.01, 13.26], [3.79, 2.3, 13.31], [0.64, 5.15, 13.35], [5.23, 0.73, 13.35], [3.73, 5.22, 15.21], [5.3, 3.83, 15.22], [2.18, 0.68, 15.26], [3.47, 2.25, 15.31], [0.94, 5.23, 15.31], [2.18, 3.81, 15.36], [0.83, 2.24, 15.39], [5.33, 0.67, 15.4], [0.63, 5.31, 17.27], [5.13, 3.74, 17.28], [3.78, 2.17, 17.32], [5.02, 0.75, 17.36], [2.48, 3.73, 17.37], [3.77, 5.29, 17.42], [0.66, 2.15, 17.46], [2.22, 0.76, 17.47], [0.72, 5.24, 19.33], [5.32, 0.83, 19.33], [2.16, 3.68, 19.37], [3.73, 4.97, 19.42], [0.74, 2.44, 19.43], [5.29, 3.68, 19.48], [3.72, 2.33, 19.51], [2.16, 0.85, 19.52], [0.81, 2.15, 21.39], [5.22, 0.65, 21.38], [3.64, 5.25, 21.43], [2.25, 0.57, 21.5], [5.18, 3.88, 21.51], [0.8, 5.26, 21.53], [3.65, 2.13, 21.67], [2.29, 3.72, 21.58], [0.78, 2.36, 23.39], [2.24, 0.91, 23.47], [5.16, 3.57, 23.56], [0.44, 5.28, 23.52], [3.91, 2.14, 23.73], [5.1, 0.7, 23.84], [3.9, 5.19, 23.44], [2.33, 3.74, 23.73], [3.54, 2.36, 25.6], [1.97, 1.21, 26.01], [0.88, 5.47, 25.37], [2.15, 4.17, 25.61], [5.18, 17.79, 25.95], [0.94, 2.86, 26.27], [3.78, 5.1, 26.06], [5.12, 3.59, 25.96], [0.87, 8.05, 6.92], [2.49, 6.94, 6.76], [5.0, 9.61, 6.72], [0.31, 11.09, 7.0], [3.92, 8.11, 7.19], [5.25, 6.78, 7.13], [3.63, 11.19, 6.97], [2.3, 9.63, 7.2], [3.7, 8.29, 9.07], [2.13, 6.71, 9.04], [0.74, 11.12, 9.06], [2.0, 9.74, 9.1], [5.5, 6.69, 9.14], [0.82, 8.26, 9.2], [3.61, 11.11, 9.23], [5.18, 9.72, 9.29], [3.68, 8.23, 11.14], [2.32, 9.79, 11.1], [5.15, 6.65, 11.14], [0.74, 7.97, 11.19], [3.69, 11.4, 11.2], [2.3, 6.67, 11.26], [0.71, 11.29, 11.3], [5.12, 9.8, 11.29], [3.78, 11.1, 13.16], [2.22, 9.62, 13.17], [0.65, 8.27, 13.2], [5.2, 9.5, 13.25], [2.21, 6.98, 13.26], [3.77, 8.27, 13.31], [0.62, 11.12, 13.35], [5.21, 6.71, 13.35], [3.71, 11.19, 15.21], [5.28, 9.8, 15.22], [2.16, 6.66, 15.26], [3.45, 8.22, 15.31], [0.92, 11.2, 15.31], [2.16, 9.78, 15.36], [0.81, 8.21, 15.39], [5.31, 6.64, 15.4], [0.61, 11.28, 17.27], [5.11, 9.71, 17.28], [3.76, 8.14, 17.32], [5.0, 6.72, 17.36], [2.46, 9.7, 17.37], [3.75, 11.26, 17.42], [0.64, 8.12, 17.46], [2.2, 6.73, 17.47], [0.7, 11.21, 19.33], [5.3, 6.8, 19.33], [2.14, 9.65, 19.37], [3.71, 10.94, 19.42], [0.72, 8.42, 19.43], [5.27, 9.65, 19.48], [3.7, 8.3, 19.51], [2.14, 6.82, 19.52], [0.8, 8.1, 21.38], [5.21, 6.62, 21.38], [3.61, 11.26, 21.43], [2.21, 6.51, 21.47], [5.18, 9.97, 21.47], [0.76, 11.26, 21.51], [3.61, 8.13, 21.53], [2.21, 9.67, 21.56], [0.75, 8.25, 23.49], [2.33, 6.81, 23.4], [5.14, 9.64, 23.44], [0.52, 11.18, 23.52], [3.94, 8.21, 23.49], [5.13, 6.76, 23.51], [3.72, 11.11, 23.59], [2.3, 9.6, 23.61], [3.64, 8.23, 25.45], [2.05, 6.96, 25.29], [0.77, 11.06, 25.66], [2.12, 9.73, 25.59], [5.33, 6.82, 25.7], [0.77, 8.31, 25.55], [3.56, 11.02, 25.61], [5.22, 9.72, 25.61], [0.85, 14.02, 6.92], [2.47, 12.91, 6.76], [4.98, 15.58, 6.72], [0.29, 17.06, 7.0], [3.9, 14.08, 7.19], [5.23, 12.75, 7.13], [3.61, 17.16, 6.97], [2.28, 15.6, 7.2], [3.68, 14.26, 9.07], [2.11, 12.69, 9.04], [0.72, 17.09, 9.06], [1.98, 15.71, 9.1], [5.48, 12.66, 9.14], [0.8, 14.23, 9.2], [3.59, 17.08, 9.23], [5.16, 15.7, 9.29], [3.66, 14.2, 11.14], [2.3, 15.76, 11.1], [5.13, 12.62, 11.14], [0.72, 13.94, 11.19], [3.67, 17.37, 11.2], [2.28, 12.64, 11.26], [0.69, 17.26, 11.3], [5.1, 15.78, 11.29], [3.76, 17.07, 13.16], [2.2, 15.59, 13.17], [0.63, 14.24, 13.2], [5.18, 15.47, 13.25], [2.19, 12.95, 13.26], [3.75, 14.24, 13.31], [0.6, 17.09, 13.35], [5.19, 12.68, 13.35], [3.69, 17.16, 15.21], [5.26, 15.77, 15.22], [2.14, 12.63, 15.26], [3.43, 14.19, 15.31], [0.9, 17.17, 15.31], [2.14, 15.75, 15.36], [0.79, 14.18, 15.39], [5.29, 12.61, 15.4], [0.59, 17.25, 17.27], [5.09, 15.68, 17.28], [3.74, 14.11, 17.32], [4.98, 12.69, 17.36], [2.44, 15.67, 17.37], [3.73, 17.23, 17.42], [0.62, 14.09, 17.46], [2.18, 12.7, 17.47], [0.68, 17.18, 19.33], [5.28, 12.77, 19.33], [2.12, 15.62, 19.37], [3.69, 16.91, 19.42], [0.7, 14.39, 19.43], [5.25, 15.62, 19.48], [3.68, 14.27, 19.51], [2.12, 12.79, 19.52], [0.76, 14.11, 21.39], [5.18, 12.59, 21.4], [3.6, 17.22, 21.48], [2.19, 12.48, 21.47], [5.23, 15.86, 21.53], [0.77, 17.25, 21.59], [3.56, 14.11, 21.61], [2.22, 15.67, 21.54], [0.71, 14.19, 23.43], [2.2, 12.79, 23.41], [5.12, 15.51, 23.56], [0.64, 17.29, 23.7], [3.87, 14.09, 23.6], [5.13, 12.7, 23.59], [3.87, 17.03, 23.47], [2.31, 15.67, 23.84], [3.51, 13.97, 25.48], [2.14, 12.57, 25.8], [1.1, 17.3, 25.83], [2.17, 15.74, 25.79], [5.09, 12.17, 25.51], [0.94, 14.31, 26.15], [3.92, 16.37, 26.3], [5.07, 14.83, 26.1], [5.01, 6.94, 45.14], [4.02, 8.73, 44.56], [3.02, 6.94, 42.77], [4.02, 8.73, 40.98], [5.0, 6.94, 40.46], [4.05, 8.73, 38.83], [5.03, 6.94, 38.3], [3.05, 6.94, 36.5], [5.03, 6.94, 34.71], [4.05, 8.73, 34.18], [4.99, 6.95, 32.52], [4.03, 8.74, 32.02], [2.99, 6.96, 30.08], [4.09, 8.81, 28.41], [5.06, 6.96, 27.8], [5.0, 10.52, 45.14], [4.01, 12.31, 44.56], [3.01, 10.52, 42.77], [4.01, 12.31, 40.98], [4.99, 10.52, 40.46], [4.04, 12.31, 38.83], [5.02, 10.52, 38.3], [3.04, 10.52, 36.5], [5.02, 10.52, 34.71], [4.04, 12.31, 34.18], [5.0, 10.51, 32.54], [4.01, 12.33, 32.03], [3.02, 10.53, 30.26], [3.97, 12.34, 28.52], [5.04, 10.55, 27.93], [2.02, 8.73, 45.14], [1.03, 10.52, 44.56], [0.03, 8.73, 42.77], [1.03, 10.52, 40.98], [2.01, 8.73, 40.46], [1.06, 10.52, 38.83], [2.04, 8.73, 38.3], [0.06, 8.73, 36.5], [2.04, 8.73, 34.71], [1.06, 10.52, 34.18], [2.02, 8.72, 32.54], [1.04, 10.53, 32.04], [0.08, 8.71, 30.17], [1.02, 10.68, 28.48], [2.25, 9.27, 27.62], [4.99, 14.11, 45.14], [4.0, 15.9, 44.56], [3.0, 14.1, 42.77], [4.0, 15.89, 40.98], [4.97, 14.11, 40.46], [4.03, 15.89, 38.83], [5.01, 14.1, 38.3], [3.03, 14.1, 36.5], [5.01, 14.1, 34.71], [4.03, 15.9, 34.18], [4.99, 14.11, 32.56], [4.0, 15.89, 32.03], [2.99, 14.11, 30.27], [4.05, 16.01, 28.4], [4.91, 14.1, 27.93], [2.01, 12.32, 45.14], [1.02, 14.1, 44.56], [0.02, 12.31, 42.77], [1.02, 14.1, 40.98], [2.0, 12.31, 40.46], [1.05, 14.1, 38.83], [2.03, 12.31, 38.3], [0.05, 12.31, 36.5], [2.03, 12.31, 34.71], [1.05, 14.1, 34.18], [1.99, 12.31, 32.56], [1.03, 14.11, 32.03], [0.02, 12.34, 30.26], [0.97, 14.08, 28.33], [2.04, 12.37, 27.9], [4.97, 17.69, 45.14], [4.05, 1.56, 44.56], [2.99, 17.69, 42.77], [4.05, 1.56, 40.98], [4.96, 17.69, 40.46], [4.08, 1.56, 38.83], [5.0, 17.69, 38.3], [3.02, 17.69, 36.5], [5.0, 17.69, 34.71], [4.08, 1.56, 34.18], [4.97, 17.69, 32.56], [4.05, 1.57, 32.04], [3.02, 17.66, 30.28], [4.04, 1.6, 28.57], [5.14, -0.01, 27.94], [2.0, 15.9, 45.14], [1.01, 17.69, 44.56], [0.01, 15.89, 42.77], [1.01, 17.69, 40.98], [1.98, 15.9, 40.46], [1.04, 17.69, 38.83], [2.02, 15.9, 38.3], [0.04, 15.89, 36.5], [2.02, 15.9, 34.71], [1.04, 17.69, 34.18], [1.98, 15.9, 32.56], [1.01, 17.68, 32.04], [0.01, 15.9, 30.22], [1.04, 17.65, 28.5], [2.03, 15.85, 27.94], [5.02, 3.36, 45.14], [4.03, 5.15, 44.56], [3.04, 3.35, 42.77], [4.03, 5.15, 40.98], [5.01, 3.36, 40.46], [4.07, 5.15, 38.83], [5.04, 3.36, 38.3], [3.06, 3.35, 36.5], [5.04, 3.36, 34.71], [4.07, 5.15, 34.18], [5.01, 3.38, 32.55], [4.02, 5.14, 32.0], [3.0, 3.37, 30.25], [3.97, 5.15, 28.19], [4.93, 3.35, 27.95], [2.04, 1.57, 45.14], [1.05, 3.36, 44.56], [0.06, 1.56, 42.77], [1.05, 3.35, 40.98], [2.03, 1.57, 40.46], [1.09, 3.35, 38.83], [2.06, 1.56, 38.3], [0.08, 1.56, 36.5], [2.06, 1.56, 34.71], [1.09, 3.36, 34.18], [2.04, 1.56, 32.57], [1.06, 3.35, 32.03], [0.08, 1.57, 30.3], [0.97, 3.16, 28.38], [2.13, 1.37, 27.98], [2.03, 5.15, 45.14], [1.04, 6.94, 44.56], [0.04, 5.15, 42.77], [1.04, 6.94, 40.98], [2.02, 5.15, 40.46], [1.07, 6.94, 38.83], [2.05, 5.15, 38.3], [0.07, 5.15, 36.5], [2.05, 5.15, 34.71], [1.07, 6.94, 34.18], [2.02, 5.17, 32.53], [1.04, 6.94, 32.02], [-0.0, 5.13, 30.21], [0.91, 6.71, 28.52], [1.9, 4.96, 27.82]], "largest_force_eV_per_A": 0.04}, "run_times": ["structure search with the learned potential PET-MAD and D3 (390 atoms): 1,308 s on 16 vCPUs (AMD EPYC).", "r²SCAN+rVV10 potentials and edges of a bulk crystal in our DFT code, 2 runs (10 to 32 atoms): 7 to 25 s each on 16 vCPUs (AMD EPYC, Intel Xeon).", "HSE06 band edges of a bulk crystal in our DFT code (32 atoms): 13 s on 60 vCPUs (AMD EPYC).", "HSE06 band edges of a bulk crystal in our DFT code (10 atoms): 10 s on 16 vCPUs (AMD EPYC).", "r²SCAN+rVV10 relaxation of a slab in our DFT code, 2 runs (390 atoms): 879 to 1,077 s each on 60 vCPUs (Intel Xeon).", "r²SCAN+rVV10 single point of a slab in our DFT code, 2 runs (390 atoms): 289 to 291 s each on 60 vCPUs (AMD EPYC).", "r²SCAN+rVV10 relaxation of a slab in our DFT code, 3 runs (150 to 240 atoms): 363 to 806 s each on 16 vCPUs (Intel Xeon).", "r²SCAN+rVV10 single point of a slab in our DFT code, 3 runs (150 to 240 atoms): 151 to 187 s each on 16 vCPUs (Intel Xeon)."]}